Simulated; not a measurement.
{"formula": "Ti6MnGe2", "space_group": "P-62m", "property": "Bader charges", "method": {"name": "r²SCAN, with Bader's analysis of the density", "program": "our DFT code", "known_error": "In our tests on over 100 crystals, our DFT code's and VASP's mean charges of an element differed by 0.01 e in the median, and by about 0.3 e at most, in perchlorates, where our DFT code's match a calculation with all the electrons."}, "notes": ["Sites are numbered by element in the order of the structure's list, and are given only where an element's atoms differ by 0.05 e or more.", "A Bader charge is not an oxidation state: in a salt it's usually smaller, and in an alloy it also counts how the atoms share the space.", "Our own script averages the atoms' charges, and gives any maximum of the density on a bond between two like atoms of a non-metal or metalloid to those atoms.", "Electrons between the atoms, as in an electride, count as an atom's unless the density has a maximum there.", "The remaining notes are on the crystal's structure and ground state.", "r²SCAN can give a metal moments that are too large, or that the real one lacks, and can choose the wrong order."], "structure": {"cell": {"a": 7.008, "c": 3.377}, "sites": [["Ti", "3f", 0.405, 0, 0], ["Ti", "3g", 0.7511, 0, 0.5], ["Mn", "1a", 0, 0, 0], ["Ge", "2d", "1/3", "2/3", 0.5]], "relaxed_in": "r²SCAN", "starting_structure": "a guess, made by putting other elements into a known structure and scaling its cell"}, "values": {"mean_charges_e": {"Ti": 1.03, "Mn": -2.32, "Ge": -1.93}, "charges_of_unlike_sites_e": {"Ti1": 1.11, "Ti2": 0.95}, "mean_basin_volumes_Å3": {"Ti": 12.2, "Mn": 22.2, "Ge": 24.1}}, "ground_state": {"method": "r²SCAN", "program": "our DFT code", "energy_above_hull_meV_per_atom": 52, "magnetic_order": "ferromagnetic"}, "run_times": {"this_property": ["Our DFT code, r²SCAN single point with Bader charges (9 atoms, 720 k-points, spin-polarised): 1.8 min on 4 vCPUs (AMD EPYC)."]}}